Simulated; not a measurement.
{"property": "how strain changes a point defect's energies", "host": "β-Si3N4", "formula": "Si3N4", "defect": "C on a site of N paired with Mg on a site of Si", "symbol": "C_N–Mg_Si", "method": "Plane-wave PAW DFT, in a supercell of 168 sites with one k-point away from Γ, Gaussian smearing of 0.01 eV and no symmetry, at 0 K and without vibrations, dispersion or spin–orbit coupling. Each charge starts from its own lowest site, structure and spin, which a search of many sites, rebonded shapes and random moves had found in r²SCAN and HSE06, without strain and with an older build. HSE06 relaxed the atoms to 0.005 eV/Å without strain, and to 0.01 at each strain of the series. DD-r²SCAN and r²SCAN each moved the atoms again, without strain. Each method has its own lattice and elastic constants, and its cutoff's middle is 510 eV in HSE06, 570 eV in DD-r²SCAN and 570 eV in r²SCAN. DD-r²SCAN is a dielectric-dependent global hybrid on r²SCAN, whose 24.8% of exact exchange is the inverse of r²SCAN's optical permittivity. Each relaxed cell was searched for lower electronic states, with an open shell's net spin held. A strained one starts from the unstrained structure and magnetic order, so another form may come lower under strain. Dipoles come from the stress less the perfect supercell's, averaged over the defect's own symmetry. Charged formation energies have Kumagai and Oba's correction, with r²SCAN's static permittivity and its slope in the strain. Their dipoles take the band edge's own slope, in place of the program's estimated offset.", "known_error": "Against measurements, and as a share of their mean size, HSE06 missed the volumes of 12 dopants in Si, Ge, GaAs and diamond by 20% on average, the pressure shifts of 16 levels in Si, Ge, GaAs and InP by 19%, and the traceless dipoles of 6 defects in Si and diamond by 26%, with every clear sign right. Most of those levels' shifts are largely the band's own. No other host was checked, and so no oxide or nitride.", "definitions": "Strain and stress are positive in tension. The conventional cell's a lies along x and its b in the plane of x and y, and tensors are listed as xx, yy, zz, yz, xz and xy. The elastic dipole is minus the formation energy's slope in the strain, with the atoms' chemical potentials fixed. The relaxation volume is that energy's slope in the pressure, where 1 Å³ is 6.24 meV/GPa. It's the crystal's change of volume at a fixed number of sites. An atom's listed neighbours are only its nearest, and may leave out bonds that are over about a tenth longer. A charged defect's values depend on where its electrons go, and have the Fermi level tied to the valence band's top unless they name the conduction band. Where a strain splits either edge, dipoles and slopes take its mean, while the series takes the highest valence state and the lowest conduction one. Under biaxial strain the crystal is a film on the named plane with a free face, and under uniaxial stress a bar along the named direction with free sides, both by linear elasticity. Slopes are for the printed orientation under each equivalent plane or direction. The series takes at each sign the one that lowers the energy most, as if the defect could turn. Each charge is oriented and turned by itself, so the difference of two charges' printed slopes needn't be a level's. The values hold only for the printed form and its copies under the host's symmetry. Any form on an unlike site or along an unlike bond wasn't strained, though it can lie close in energy and have slopes of the other sign.", "notes": ["At the charge -2: In the search this pair lay above its separated parts at every Fermi level, so it isn't bound, and would last only while they can't move.", "By the search it can also take the charge -3, +1, +2 and +3, at which it wasn't strained.", "All the methods share a supercell and k-point that needn't have the host's symmetry. Where an unpaired electron has nearly equal orbitals to choose from, that can pick one or turn the dipole."], "host_crystal": {"space_group": "P6_3/m", "a_b_c_Å": {"HSE06": [7.598, 7.598, 2.903], "DD-r²SCAN": [7.566, 7.566, 2.892], "r²SCAN": [7.605, 7.605, 2.906]}, "volume_per_atom_Å3": {"HSE06": 10.36, "DD-r²SCAN": 10.24, "r²SCAN": 10.4}, "bulk_modulus_GPa": {"HSE06": 257, "DD-r²SCAN": 269, "r²SCAN": 254}, "elastic_constants_in_HSE06_GPa": {"C11": 439, "C12": 199, "C13": 116, "C33": 571, "C44": 109, "C66": 120}, "band_gap_eV": {"HSE06": 5.78, "DD-r²SCAN": 7.01, "r²SCAN": 4.99}, "gap_under_pressure_meV_per_GPa": {"HSE06": 13.8, "DD-r²SCAN": 14.1, "r²SCAN": 14.4}, "dipole_to_add_per_unit_charge_for_the_conduction_band_in_HSE06_eV": [-4.3, -4.3, 21.1, 0.0, 0.0, 0.0]}, "states": [{"charge": 0, "net_spin_μB": 1, "structure_in_HSE06": {"point_group_within_0.04_Å": "1", "in_words": "One Mg has 3 N at 1.89 to 1.92 Å and 1 C at 2.27 Å, and lies on a site of Si, which in the perfect crystal has 4 neighbours at a mean 1.73 Å. One C lies between the sites, with 1 N at 1.53 Å and 2 Si at 1.90 to 1.91 Å. A site of N, which in the perfect crystal has 3 neighbours at a mean 1.73 Å, is empty, with 1 Mg at 1.84 Å and 2 Si at 1.87 Å from its middle. The host's other largest moves are N by 0.56 Å. The largest moments, in μB, are 0.55 on C.", "nearest_atoms_Å": ["Mg -0.21 -1.29 -0.31", "C 0.12 0.77 0.57", "N 0.11 0.61 2.09", "Si -1.42 1.62 -0.17", "Si 1.81 1.25 -0.16", "N -1.10 -1.70 -1.93", "N 1.62 -1.88 -0.27", "N -1.08 -1.73 1.33"]}, "Bader_charges_and_volumes_in_HSE06": "Mg +1.69 e and 4.9 Å³; C -1.25 e and 13.4 Å³; the perfect host's N -2.39 e and 15.7 Å³; the perfect host's Si +3.19 e and 3.2 Å³", "elastic_dipole_eV": {"HSE06": [22.6, 16.3, 5.6, 4.9, 0.4, 3.5], "DD-r²SCAN": [23.6, 16.9, 5.6, 5.0, 0.4, 3.5], "r²SCAN": [22.8, 16.5, 5.5, 4.8, 0.4, 3.5]}, "relaxation_volume_Å3": {"HSE06": 9.5, "DD-r²SCAN": 9.4, "r²SCAN": 9.6}, "slopes_of_the_formation_energy": {"meV_per_%_of_biaxial_strain": {"(0 0 1)": {"HSE06": -366, "DD-r²SCAN": -382, "r²SCAN": -372}}, "meV_per_%_of_strain_under_uniaxial_stress": {"[1 0 0]": {"HSE06": -151, "DD-r²SCAN": -158, "r²SCAN": -152}, "[1 1 0]": {"HSE06": -126, "DD-r²SCAN": -130, "r²SCAN": -128}, "[0 1 0]": {"HSE06": -40, "DD-r²SCAN": -42, "r²SCAN": -43}}}}, {"charge": -1, "net_spin_μB": 0, "structure_in_HSE06": {"point_group_within_0.1_Å": "1", "in_words": "One Mg has 3 N at 1.93 to 1.94 Å and 1 C at 2.11 Å, and lies on a site of Si, which in the perfect crystal has 4 neighbours at a mean 1.73 Å. One C lies between the sites, with 1 N at 1.63 Å, 2 Si at 1.82 to 1.83 Å and 1 Mg at 2.11 Å. A site of N, which in the perfect crystal has 3 neighbours at a mean 1.73 Å, is empty, with 1 Mg at 1.76 Å and 2 Si at 1.80 to 1.81 Å from its middle. The host's other largest moves are N by 0.52 Å.", "nearest_atoms_Å": ["Mg -0.19 -1.23 -0.27", "C 0.11 0.71 0.51", "N 0.09 0.57 2.14", "Si -1.35 1.60 -0.13", "Si 1.73 1.25 -0.14", "N -1.09 -1.71 -1.90", "N 1.60 -1.96 -0.26", "N -1.08 -1.80 1.35"]}, "Bader_charges_and_volumes_in_HSE06": "Mg +1.68 e and 4.8 Å³; C -1.81 e and 14.5 Å³", "elastic_dipole_eV": {"HSE06": [20.3, 18.9, 5.8, 4.2, -1.5, 3.7], "DD-r²SCAN": [21.2, 19.6, 6.0, 4.2, -1.5, 3.8], "r²SCAN": [20.8, 19.4, 5.9, 4.0, -1.5, 3.7]}, "relaxation_volume_Å3": {"HSE06": 9.6, "DD-r²SCAN": 9.5, "r²SCAN": 9.9}, "relaxation_volume_with_the_Fermi_level_at_the_conduction_band_Å3": {"HSE06": 7.4, "DD-r²SCAN": 7.3, "r²SCAN": 7.6}, "slopes_of_the_formation_energy": {"meV_per_%_of_biaxial_strain": {"(0 0 1)": {"HSE06": -368, "DD-r²SCAN": -384, "r²SCAN": -379}}, "meV_per_%_of_strain_under_uniaxial_stress": {"[1 0 0]": {"HSE06": -116, "DD-r²SCAN": -122, "r²SCAN": -119}, "[1 1 0]": {"HSE06": -146, "DD-r²SCAN": -152, "r²SCAN": -150}, "[0 1 0]": {"HSE06": -56, "DD-r²SCAN": -58, "r²SCAN": -59}}}}, {"charge": -2, "net_spin_μB": 1, "structure_in_HSE06": {"point_group_within_0.04_Å": "m", "in_words": "One C has 2 Si at 1.74 Å and 1 Mg at 2.03 Å, and lies on a site of N, which in the perfect crystal has 3 neighbours at a mean 1.73 Å. One Mg has 3 N at 1.93 to 1.94 Å and 1 C at 2.03 Å, and lies 0.22 Å from a site of Si, which in the perfect crystal has 4 neighbours at a mean 1.73 Å. The largest moments, in μB, are 0.60 on C.", "nearest_atoms_Å": ["Mg 0.12 -1.01 0.00", "C -0.12 1.01 0.00", "Si -0.12 1.91 -1.49", "Si -0.12 1.91 1.49", "N -1.73 -1.58 -0.01", "N 1.03 -1.37 -1.68", "N 1.03 -1.36 1.67"]}, "Bader_charges_and_volumes_in_HSE06": "C -2.26 e and 19.2 Å³; Mg +1.68 e and 4.6 Å³", "elastic_dipole_eV": {"HSE06": [21.5, 15.8, 28.0, 0.0, 0.0, -1.5], "DD-r²SCAN": [22.2, 16.4, 29.0, 0.0, 0.0, -1.5], "r²SCAN": [21.6, 15.8, 27.8, 0.0, 0.0, -1.4]}, "relaxation_volume_Å3": {"HSE06": 13.5, "DD-r²SCAN": 13.3, "r²SCAN": 13.6}, "relaxation_volume_with_the_Fermi_level_at_the_conduction_band_Å3": {"HSE06": 9.0, "DD-r²SCAN": 8.8, "r²SCAN": 8.9}, "slopes_of_the_formation_energy": {"meV_per_%_of_biaxial_strain": {"(0 0 1)": {"HSE06": -260, "DD-r²SCAN": -270, "r²SCAN": -263}}, "meV_per_%_of_strain_under_uniaxial_stress": {"[1 0 0]": {"HSE06": -115, "DD-r²SCAN": -119, "r²SCAN": -117}, "[1 1 0]": {"HSE06": -37, "DD-r²SCAN": -38, "r²SCAN": -38}, "[0 1 0]": {"HSE06": -73, "DD-r²SCAN": -76, "r²SCAN": -73}}}}], "levels": [{"transition": "(0/-1)", "above_the_valence_band_eV": {"HSE06": 1.59, "DD-r²SCAN": 2.22, "r²SCAN": 1.06}, "growth_of_its_distance_from_the_valence_band_meV_per_GPa": {"HSE06": 1, "DD-r²SCAN": 1, "r²SCAN": 2}, "growth_of_its_distance_from_the_conduction_band_meV_per_GPa": {"HSE06": 13, "DD-r²SCAN": 13, "r²SCAN": 13}}, {"transition": "(-1/-2)", "notes": ["These charges' lowest forms are different centres, on unlike sites, along unlike axes or with their parts exchanged. So this level and its shifts hold only if the defect can move from one to the other."], "above_the_valence_band_eV": {"HSE06": 2.73, "DD-r²SCAN": 3.04, "r²SCAN": 1.88}, "growth_of_its_distance_from_the_valence_band_meV_per_GPa": {"HSE06": 24, "DD-r²SCAN": 24, "r²SCAN": 23}, "growth_of_its_distance_from_the_conduction_band_meV_per_GPa": {"HSE06": -10, "DD-r²SCAN": -9, "r²SCAN": -8}}], "agreement_of_the_methods": "Each of the defect's volumes and slopes has 3 methods. Of the 20 that aren't close to zero, they agree on every sign, and their range is a median 4% of the largest size. They agree on the order of the charges' volumes.", "series_in_HSE06": {"hydrostatic_pressure": {"volume_change_%": [-1.5, 0.0, 1.5], "pressure_GPa": [3.96, 0.0, -3.74], "band_gap_eV": [5.837, 5.784, 5.731], "charge_0": {"change_in_formation_energy_meV": [222, 0, -232], "mean_distance_from_Mg_to_its_3_nearest_N_Å": [1.899, 1.909, 1.918], "mean_distance_from_C_to_its_1_nearest_N_Å": [1.524, 1.529, 1.532]}, "charge_-1": {"change_in_formation_energy_meV": [227, 0, -234], "mean_distance_from_Mg_to_its_3_nearest_N_Å": [1.922, 1.933, 1.944], "mean_distance_from_C_to_its_1_nearest_N_Å": [1.62, 1.631, 1.642]}, "charge_-2": {"change_in_formation_energy_meV": [324, 0, -325], "mean_distance_from_C_to_its_2_nearest_Si_Å": [1.737, 1.743, 1.749], "mean_distance_from_Mg_to_its_3_nearest_N_Å": [1.925, 1.937, 1.95]}, "(0/-1)_above_the_valence_band_eV": [1.595, 1.591, 1.589], "(-1/-2)_between_different_centres_above_the_valence_band_eV": [2.827, 2.73, 2.639]}, "biaxial_strain_on_(0 0 1)": {"strain_%": [-2.0, -1.0, 0.0, 1.0, 2.0], "stress_GPa": [-12.24, -6.02, 0.0, 5.8, 11.34], "volume_change_per_unit_strain": 1.59, "band_gap_eV": [5.433, 5.61, 5.784, 5.918, 5.763], "rise_of_the_valence_top_beyond_its_mean_slope_meV": [2, 1, 0, 1, 4], "charge_0": {"change_in_formation_energy_meV": [642, 344, 0, -387, -813], "mean_distance_from_Mg_to_its_3_nearest_N_Å": [1.894, 1.901, 1.909, 1.917, 1.925], "mean_distance_from_C_to_its_1_nearest_N_Å": [1.523, 1.527, 1.529, 1.529, 1.527]}, "charge_-1": {"change_in_formation_energy_meV": [661, 350, 0, -384, -801], "mean_distance_from_Mg_to_its_3_nearest_N_Å": [1.915, 1.924, 1.933, 1.943, 1.953], "mean_distance_from_C_to_its_1_nearest_N_Å": [1.61, 1.621, 1.631, 1.64, 1.648]}, "charge_-2": {"change_in_formation_energy_meV": [490, 254, 0, -269, -555], "mean_distance_from_C_to_its_2_nearest_Si_Å": [1.735, 1.739, 1.743, 1.747, 1.751], "mean_distance_from_Mg_to_its_3_nearest_N_Å": [1.916, 1.927, 1.937, 1.949, 1.961]}, "(0/-1)_above_the_valence_band_eV": [1.61, 1.596, 1.591, 1.593, 1.603], "(-1/-2)_between_different_centres_above_the_valence_band_eV": [2.559, 2.634, 2.73, 2.846, 2.976]}, "uniaxial_stress_along_[1 0 0]_unless_another_is_named": {"strain_%": [-1.0, 0.0, 1.0], "stress_GPa": [-3.38, 0.0, 3.43], "volume_change_per_unit_strain": 0.46, "band_gap_eV": [5.732, 5.784, 5.831], "charge_0": {"direction": ["[0 1 0]", null, "[1 0 0]"], "change_in_formation_energy_meV": [30, 0, -159], "mean_distance_from_Mg_to_its_3_nearest_N_Å": [1.908, 1.909, 1.91], "mean_distance_from_C_to_its_1_nearest_N_Å": [1.529, 1.529, 1.531]}, "charge_-1": {"direction": ["[0 1 0]", null, "[1 1 0]"], "change_in_formation_energy_meV": [46, 0, -152], "mean_distance_from_Mg_to_its_3_nearest_N_Å": [1.932, 1.933, 1.937], "mean_distance_from_C_to_its_1_nearest_N_Å": [1.63, 1.631, 1.634]}, "charge_-2": {"direction": ["[1 1 0]", null, "[1 0 0]"], "change_in_formation_energy_meV": [27, 0, -122], "mean_distance_from_C_to_its_2_nearest_Si_Å": [1.741, 1.743, 1.743], "mean_distance_from_Mg_to_its_3_nearest_N_Å": [1.937, 1.937, 1.944]}, "(0/-1)_above_the_valence_band_eV": [1.607, 1.591, 1.598], "(-1/-2)_between_different_centres_above_the_valence_band_eV": [2.711, 2.73, 2.76]}}, "run_times": ["HSE06 relaxation and search for lower states of the perfect supercell, in the DFT code (168 atoms): 25 s on one H200.", "HSE06 relaxation and search for lower states, in the DFT code, 3 runs (168 atoms): 26 to 29 s each on one H100.", "HSE06 relaxations and searches for lower states under strain of the perfect supercell, in the DFT code, 4 runs (168 atoms): 36 to 72 s each on one H200.", "HSE06 relaxations and searches for lower states under strain, in the DFT code, 3 runs (168 atoms): 153 to 196 s each on one H100.", "HSE06 relaxations and searches for lower states under strain of the perfect supercell, in the DFT code (168 atoms): 38 s on one H100.", "DD-r²SCAN relaxation and search for lower states of the perfect supercell, in the DFT code (168 atoms): 33 s on one H100.", "DD-r²SCAN relaxation and search for lower states, in the DFT code, 3 runs (168 atoms): 33 to 38 s each on one H100.", "r²SCAN relaxation and search for lower states of the perfect supercell, in the DFT code (168 atoms): 95 s on 8 vCPUs (AMD EPYC).", "r²SCAN relaxation and search for lower states, in the DFT code, 3 runs (168 atoms): 121 to 233 s each on 8 vCPUs (AMD EPYC 9755)."]}